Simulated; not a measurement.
{"formula": "Fr3TeSe", "space_group": "P-6", "property": "Bader charges", "method": {"name": "r²SCAN+rVV10, with Bader's analysis of the density", "program": "our DFT code", "known_error": "In our tests on over 100 crystals, our DFT code's and VASP's mean charges of an element differed by 0.01 e in the median, and by about 0.3 e at most, in perchlorates, where our DFT code's match a calculation with all the electrons."}, "notes": ["A Bader charge is not an oxidation state: in a salt it's usually smaller, and in an alloy it also counts how the atoms share the space.", "Our own script averages the atoms' charges, and gives any maximum of the density on a bond between two like atoms of a non-metal or metalloid to those atoms.", "The values leave out spin–orbit coupling.", "The remaining notes are on the crystal's structure and ground state.", "Nearly all the compounds of Fr from which the hull is built are copies of like elements' compounds, so a missing competing phase is likelier than usual.", "The gap in r²SCAN+rVV10 is typically 20 to 30% too narrow, by our tests."], "structure": {"cell": {"a": 9.736, "c": 5.993}, "sites": [["Fr", "3j", 0.038, 0.4216, 0], ["Fr", "3k", 0.2793, 0.2458, 0.5], ["Te", "1a", 0, 0, 0], ["Te", "1d", "1/3", "2/3", 0.5], ["Se", "2i", "2/3", "1/3", 0.299]], "relaxed_in": "r²SCAN+rVV10", "starting_structure": "a guess, made by putting other elements into another crystal's structure, with its cell estimated from like compounds, by learned potentials and a fit to DFT's volumes"}, "values": {"mean_charges_e": {"Fr": 0.74, "Te": -1.44, "Se": -0.77}, "mean_basin_volumes_Å3": {"Fr": 47.5, "Te": 63.7, "Se": 39.5}}, "ground_state": {"method": "r²SCAN+rVV10", "program": "our DFT code", "energy_above_hull_meV_per_atom": 0, "magnetic_order": "none"}, "run_times": {"this_property": ["Our DFT code, r²SCAN+rVV10 single point with Bader charges (10 atoms, 112 k-points): 1.7 min on 4 vCPUs (Intel Xeon)."]}}